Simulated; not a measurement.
{"material": "R3m BaTiO₃(11-20) on F-43m BAs(110)", "family": "junctions of semiconductors and insulators", "design": {"substrate": "BAs", "film": "BaTiO3 R3m", "fit": 1}, "method": "One abrupt interface between two stoichiometric slabs in vacuum, at 0 K, with the film strained to the substrate. Indices are on the axes of each space group's standard setting. Each crystal was relaxed beforehand in r²SCAN+rVV10 in VASP. The learned potential PET-MAD ranked its faces and endings, and with D3 chose the arrangement, and but for magnetic metals and some other magnets set the film's thinning and inner displacements and each slab's far face, which DFT holds as they are. r²SCAN+rVV10 in our DFT code (PAW, 480 eV, dipole correction) relaxed up to 6 Å on each side of the interface, and the same atoms of each slab alone, for up to three pairs of endings. The values are those of the pair with the highest work of separation less the cost of its two cuts, which is the potential's less what the bare slabs gain in DFT. Band edges are those of the unstrained bulk crystals in HSE06, plus any spin–orbit shift from r²SCAN in VASP, lined up by the atoms' potentials in each slab's middle, and followed to the interface along any field there.", "check_against_measurements": {"summary": "The valence offsets were compared with published measurements on 103 pairs, whatever face was measured, and the conduction offsets on 40, many of them derived from measured gaps. They were 0.91 and 0.93 eV off (root mean square). Half of the valence offsets were within 0.38 eV, but 19 missed by over 1 eV, and the worst by 3.9 eV. Sorted afterwards, those with a face that is said to be made neutral by a partly filled plane, or with a warning of a field, did no better than predicting no change, and those with a gap of over 6 eV were about 1.2 eV off. The work and the dipole are unchecked. About a fifth of the library was added after this comparison: most of its magnets, ordered alloys and semimetals, every crystal of over 24 atoms, and those with Pr, Nd or a noble gas.", "properties": {"valence offset": {"bar": "missed, with a mean error in a change of 0.92 eV, against a bar of 0.35 and 1.76 for predicting no change", "least_change_taken_as_resolved": "0.95 eV"}, "conduction offset": {"bar": "missed, with a mean error in a change of 0.70 eV, against a bar of 0.35 and 1.42 for predicting no change", "least_change_taken_as_resolved": "0.95 eV"}}}, "known_limit": "Our DFT code often warns that a k-mesh, which is shifted off Γ, lacks the crystal's symmetry. For 107 bulk crystals with that warning, the HSE06 gaps were within 0.1 eV of VASP's. Its effect on the slabs is untested.", "warnings": ["Nothing tests how far the two crystals would react in time, or whether this interface could be grown. Other faces, endings or oxygen contents can give very different values."], "caution": "Some of these results are doubtful; see the notes after them.", "substrate": {"formula": "BAs", "space_group": "F-43m", "lattice_lengths_A": [4.78, 4.78, 4.78], "face": "(110)", "cells_in_the_ending": 1, "outer_planes_before_relaxing": "BAs, BAs at 1.7 Å", "on_the_relaxed_bare_face": "each element's outermost atom lies at a depth of 0.0 Å for As and 0.5 Å for B", "hse06_gap_eV": 1.75, "r2scan_rvv10_gap_without_spin_orbit_coupling_eV": 1.34, "spin_orbit_coupling_included": true, "bare_ionisation_energy_eV": 5.45, "bare_electron_affinity_eV": 3.69}, "film": {"formula": "BaTiO3", "space_group": "R3m", "lattice_lengths_A": [5.654, 5.654, 6.944], "face": "(11-20)", "cells_in_the_ending": 1, "outer_planes_before_relaxing": "O, BaTiO at 1.4 Å, O₂ at 2.8 Å (the cut goes through a plane of O₂, and leaves it partly filled, with O)", "on_the_relaxed_bare_face": "each element's outermost atom lies at a depth of 0.0 Å for O, 1.0 Å for Ba and 1.2 Å for Ti", "note": "The lattice lengths are the unstrained crystal's, and the bare levels the strained film's.", "hse06_gap_eV": 3.67, "r2scan_rvv10_gap_without_spin_orbit_coupling_eV": 2.6, "spin_orbit_coupling_included": true, "bare_ionisation_energy_eV": 7.18, "bare_electron_affinity_eV": 3.51}, "fit": "2 cells of BaTiO₃(11-20) on 3 of BAs(110), with [1-102] along [1-1-2], in 48.5 Å² and 154 atoms; the film is strained by +3.6% and +3.3% in the plane and −1.1% along its normal", "values": {"valence_offset_eV": -3.57, "conduction_offset_eV": -1.66, "work_of_separation_J_per_m2": 1.51, "shortest_distance_across_A": 1.42, "interface_dipole_eV": -1.84, "alignment": "staggered (type II), with the lower conduction edge in BaTiO₃ and the higher valence edge in BAs"}, "standard_errors": {"valence_offset_eV": 0.2, "conduction_offset_eV": 0.2, "interface_dipole_eV": 0.2}, "definitions": {"valence_offset_eV": "The film's valence edge less the substrate's.", "conduction_offset_eV": "The film's conduction edge less the substrate's.", "work_of_separation_J_per_m2": "The energy to part the interface into two relaxed slabs, with the film still strained.", "shortest_distance_across_A": "The shortest distance between an atom of the substrate and one of the film.", "interface_dipole_eV": "How far joining raises the film's levels against the substrate's, from where a common vacuum level puts them.", "standard_errors": "Rough allowances for tied endings, a field in a slab, charge in r²SCAN's bands or a semimetal's gap on the k-mesh. They aren't statistical, and leave out the method's own error."}, "search": ["the learned potential PET-MAD, with D3's dispersion, relaxed 32 placings, and has a work of separation of 1.64 J/m² for this one", "BAs ends, before relaxing and in one cell of its face, in BAs, BAs at 1.7 Å", "BaTiO₃ ends, before relaxing and in one cell of its face, in O, BaTiO at 1.4 Å, O₂ at 2.8 Å (the cut goes through a plane of O₂, and leaves it partly filled, with O)"], "other_endings": [], "bonding": "shortest distance across 1.42 Å (O–B, the film's atom first); contacts within 1.17 times their covalent radii and 0.7 Å of both atoms' shortest: O–B 4.1 per nm² at 1.42–1.45 Å, Ti–As 2.1 per nm² at 3.11 Å, Ba–As 4.1 per nm² at 3.16–3.25 Å, Ba–B 2.1 per nm² at 3.17 Å", "structure": {"cell_A": [[3.38, 4.78, 0.0], [-6.761, 4.78, 0.0], [0.0, 0.0, 56.0]], "symbols": "B As B As B As B As B As B As B As B As B As B As B As B As B As B As B As B As B As B As B As B As B As B As B As B As B As B As B As B As B As B As B As B As B As B As B As B As B As B As B As B As B As B As O Ba Ti O O O Ba Ti O O O Ba Ti O O O Ba Ti O O O Ba Ti O O O Ba Ti O O O Ba Ti O O O Ba Ti O O O Ba Ti O O O Ba Ti O O O Ba Ti O O O Ba Ti O O O Ba Ti O O O Ba Ti O O", "substrate_atoms": 84, "positions_from_the_learned_potential_A": [[-1.69, 6.9, 7.19], [-3.38, 5.9, 6.67], [-3.38, 9.56, 8.49], [-5.07, 3.61, 8.51], [-1.69, 7.16, 10.21], [-3.38, 5.97, 10.19], [-3.38, 4.78, 11.89], [-1.69, 8.37, 11.89], [-1.69, 7.17, 13.58], [-3.38, 5.98, 13.58], [-3.38, 4.78, 15.27], [-5.07, 3.59, 15.27], [-1.69, 7.17, 16.96], [-3.38, 5.98, 16.96], [-3.38, 9.56, 18.65], [-5.07, 3.59, 18.65], [-1.69, 7.17, 20.34], [-3.38, 5.98, 20.34], [-3.38, 4.78, 22.03], [-5.07, 3.59, 22.03], [-1.69, 7.17, 23.72], [-3.38, 5.98, 23.72], [-3.38, 4.76, 25.4], [-1.7, 8.35, 25.4], [-1.71, 7.12, 27.07], [-3.39, 5.92, 27.07], [-3.51, 4.82, 28.86], [-1.77, 8.24, 28.79], [-5.07, 6.9, 7.19], [-0.0, 1.12, 6.67], [-0.0, 4.78, 8.49], [1.69, 3.61, 8.51], [-5.07, 7.16, 10.21], [0.0, 1.19, 10.19], [0.0, 0.0, 11.89], [1.69, 3.59, 11.89], [1.69, 2.39, 13.58], [0.0, 1.2, 13.58], [0.0, 0.0, 15.27], [1.69, 3.59, 15.27], [-5.07, 7.17, 16.96], [0.0, 1.2, 16.96], [-0.0, 4.78, 18.65], [1.69, 3.59, 18.65], [1.69, 2.39, 20.34], [0.0, 1.2, 20.34], [0.0, 0.0, 22.03], [1.69, 3.59, 22.03], [-5.07, 7.17, 23.72], [-0.0, 1.2, 23.72], [3.37, 4.77, 25.38], [1.69, 3.58, 25.37], [-5.04, 7.11, 26.99], [-0.02, 1.25, 27.06], [-3.41, 9.25, 28.31], [1.68, 3.51, 28.62], [-1.69, 2.12, 7.19], [-0.0, 5.9, 6.67], [-3.38, 4.78, 8.49], [-1.69, 3.61, 8.51], [-1.69, 2.38, 10.21], [0.0, 5.97, 10.19], [0.0, 4.78, 11.89], [-1.69, 3.59, 11.89], [-1.69, 2.39, 13.58], [0.0, 5.98, 13.58], [0.0, 4.78, 15.27], [-1.69, 3.59, 15.27], [-1.69, 2.39, 16.96], [0.0, 5.98, 16.96], [-3.38, 4.78, 18.65], [-1.69, 3.59, 18.65], [-1.69, 2.39, 20.34], [0.0, 5.98, 20.34], [0.0, 4.78, 22.03], [-1.69, 3.59, 22.03], [-1.69, 2.39, 23.72], [-0.0, 5.98, 23.72], [0.01, 4.8, 25.43], [-1.68, 3.6, 25.43], [-1.7, 2.47, 27.18], [0.02, 6.02, 27.13], [0.07, 4.82, 28.84], [-1.66, 3.62, 28.94], [-1.08, 2.99, 49.33], [-3.66, 3.05, 48.31], [-0.48, 4.06, 48.11], [-1.79, 5.44, 48.16], [-1.03, 3.07, 46.69], [0.75, 5.53, 46.91], [-1.99, 5.42, 45.38], [-2.11, 1.8, 45.45], [-3.53, 2.96, 45.45], [0.67, 5.45, 44.04], [-1.02, 3.06, 44.0], [-3.69, 3.01, 42.62], [-0.41, 4.19, 42.62], [-1.83, 5.36, 42.62], [-1.02, 3.06, 41.24], [0.67, 5.45, 41.21], [-2.0, 5.4, 39.82], [-2.1, 1.8, 39.82], [-3.52, 2.96, 39.83], [0.67, 5.45, 38.45], [-1.02, 3.06, 38.41], [-3.69, 3.01, 37.03], [-0.41, 4.19, 37.03], [-1.83, 5.36, 37.03], [-1.02, 3.05, 35.6], [0.69, 5.45, 35.57], [-1.99, 5.45, 34.32], [-2.03, 1.86, 34.26], [-3.47, 2.96, 34.21], [0.72, 5.4, 32.83], [-1.03, 2.97, 32.68], [-3.59, 3.05, 31.49], [-0.34, 4.44, 31.6], [-1.8, 5.46, 31.71], [0.4, 5.41, 30.11], [-4.46, 5.38, 49.33], [-0.28, 0.66, 48.31], [-3.86, 6.45, 48.11], [1.59, 3.05, 48.16], [-4.41, 5.46, 46.69], [-2.63, 7.92, 46.91], [1.39, 3.03, 45.38], [-5.49, 4.19, 45.45], [-0.15, 0.57, 45.45], [-2.71, 7.84, 44.04], [-4.4, 5.45, 44.0], [-0.31, 0.62, 42.62], [-3.79, 6.58, 42.62], [1.55, 2.96, 42.62], [-4.4, 5.45, 41.24], [-2.71, 7.84, 41.21], [1.38, 3.01, 39.82], [-5.48, 4.19, 39.82], [-0.14, 0.57, 39.83], [-2.71, 7.84, 38.45], [-4.4, 5.45, 38.41], [-0.31, 0.62, 37.03], [-3.79, 6.58, 37.03], [1.55, 2.96, 37.03], [-4.4, 5.45, 35.63], [-2.71, 7.85, 35.54], [1.4, 3.04, 34.23], [-5.49, 4.25, 34.19], [-0.14, 0.61, 34.18], [-2.68, 7.9, 32.74], [-4.4, 5.41, 32.82], [-0.3, 0.77, 31.21], [-3.71, 6.6, 31.56], [1.62, 2.92, 31.52], [-3.82, 5.58, 30.02]], "relaxed_positions_A": [[-1.69, 6.9, 7.19], [-3.38, 5.9, 6.67], [-3.38, 9.56, 8.49], [-5.07, 3.61, 8.51], [-1.69, 7.16, 10.21], [-3.38, 5.97, 10.19], [-3.38, 4.78, 11.89], [-1.69, 8.37, 11.89], [-1.69, 7.17, 13.58], [-3.38, 5.98, 13.58], [-3.38, 4.78, 15.27], [-5.07, 3.59, 15.27], [-1.69, 7.17, 16.96], [-3.38, 5.98, 16.96], [-3.38, 9.56, 18.65], [-5.07, 3.59, 18.65], [-1.69, 7.17, 20.34], [-3.38, 5.98, 20.34], [-3.38, 4.78, 22.03], [-5.07, 3.59, 22.03], [-1.69, 7.17, 23.72], [-3.38, 5.98, 23.72], [-3.38, 4.76, 25.4], [-1.7, 8.35, 25.4], [-1.71, 7.12, 27.06], [-3.39, 5.93, 27.09], [-3.51, 4.83, 28.89], [-1.78, 8.26, 28.8], [-5.07, 6.9, 7.19], [-0.0, 1.12, 6.67], [-0.0, 4.78, 8.49], [1.69, 3.61, 8.51], [-5.07, 7.16, 10.21], [0.0, 1.19, 10.19], [0.0, 0.0, 11.89], [1.69, 3.59, 11.89], [1.69, 2.39, 13.58], [0.0, 1.2, 13.58], [0.0, 0.0, 15.27], [1.69, 3.59, 15.27], [-5.07, 7.17, 16.96], [0.0, 1.2, 16.96], [0.0, 4.78, 18.65], [1.69, 3.59, 18.65], [1.69, 2.39, 20.34], [0.0, 1.2, 20.34], [0.0, 0.0, 22.03], [1.69, 3.59, 22.03], [-5.07, 7.17, 23.72], [0.0, 1.2, 23.72], [3.37, 4.76, 25.38], [1.68, 3.59, 25.37], [-5.04, 7.12, 26.99], [-0.02, 1.26, 27.07], [-3.42, 9.26, 28.29], [1.67, 3.49, 28.68], [-1.69, 2.12, 7.19], [-0.0, 5.9, 6.67], [-3.38, 4.78, 8.49], [-1.69, 3.61, 8.51], [-1.69, 2.38, 10.21], [0.0, 5.97, 10.19], [0.0, 4.78, 11.89], [-1.69, 3.59, 11.89], [-1.69, 2.39, 13.58], [0.0, 5.98, 13.58], [0.0, 4.78, 15.27], [-1.69, 3.59, 15.27], [-1.69, 2.39, 16.96], [0.0, 5.98, 16.96], [-3.38, 4.78, 18.65], [-1.69, 3.59, 18.65], [-1.69, 2.39, 20.34], [0.0, 5.98, 20.34], [0.0, 4.78, 22.03], [-1.69, 3.59, 22.03], [-1.69, 2.39, 23.72], [0.0, 5.98, 23.72], [0.01, 4.8, 25.43], [-1.68, 3.6, 25.42], [-1.7, 2.47, 27.17], [0.02, 6.01, 27.14], [0.1, 4.82, 28.84], [-1.65, 3.64, 28.93], [-1.04, 3.01, 49.35], [-3.62, 3.07, 48.32], [-0.44, 4.08, 48.12], [-1.75, 5.46, 48.17], [-0.99, 3.09, 46.7], [0.78, 5.55, 46.92], [-1.96, 5.44, 45.39], [-2.08, 1.82, 45.46], [-3.49, 2.98, 45.46], [0.71, 5.47, 44.05], [-0.99, 3.08, 44.01], [-3.65, 3.03, 42.63], [-0.38, 4.21, 42.63], [-1.79, 5.38, 42.63], [-0.98, 3.08, 41.25], [0.7, 5.47, 41.22], [-1.96, 5.42, 39.84], [-2.07, 1.82, 39.84], [-3.48, 2.99, 39.84], [0.71, 5.47, 38.46], [-0.99, 3.08, 38.42], [-3.65, 3.03, 37.04], [-0.38, 4.21, 37.04], [-1.79, 5.38, 37.04], [-1.0, 3.04, 35.63], [0.7, 5.44, 35.61], [-1.96, 5.45, 34.34], [-2.0, 1.87, 34.29], [-3.46, 2.96, 34.25], [0.72, 5.4, 32.85], [-1.01, 2.97, 32.72], [-3.56, 3.03, 31.49], [-0.33, 4.44, 31.63], [-1.8, 5.45, 31.74], [0.4, 5.4, 30.13], [-4.42, 5.4, 49.35], [-0.24, 0.68, 48.32], [-3.82, 6.47, 48.12], [1.63, 3.07, 48.17], [-4.37, 5.48, 46.7], [-2.6, 7.94, 46.92], [1.42, 3.05, 45.39], [-5.46, 4.21, 45.46], [-0.11, 0.59, 45.46], [-2.67, 7.86, 44.05], [-4.37, 5.47, 44.01], [-0.27, 0.64, 42.63], [-3.76, 6.6, 42.63], [1.59, 2.99, 42.63], [-4.36, 5.47, 41.25], [-2.68, 7.86, 41.22], [1.42, 3.03, 39.84], [-5.45, 4.21, 39.84], [-0.1, 0.6, 39.84], [-2.67, 7.86, 38.46], [-4.37, 5.47, 38.42], [-0.27, 0.64, 37.04], [-3.76, 6.6, 37.04], [1.59, 2.99, 37.04], [-4.37, 5.46, 35.67], [-2.68, 7.85, 35.59], [1.42, 3.04, 34.25], [-5.46, 4.24, 34.21], [-0.12, 0.6, 34.21], [-2.65, 7.87, 32.8], [-4.38, 5.37, 32.87], [-0.3, 0.74, 31.27], [-3.68, 6.56, 31.61], [1.66, 2.91, 31.6], [-3.82, 5.59, 30.04]], "largest_force_eV_per_A": 0.018}, "notes_on_the_results": {"warnings": ["The slab of BaTiO₃ carries a field, by which its levels are put 0.19 eV lower at the interface than in its middle. The values are less sure for that.", "In the slab of BaTiO₃, the elements' potentials have shifted from the bulk's by amounts that differ by 0.47 eV, and their mean places its edges.", "BaTiO₃'s bare levels, and so the dipole, are those of its partly filled plane, and may be far from a real surface's. So may the line-up, where the crystals hardly bond.", "In r²SCAN's narrower gaps the two crystals' bands overlap, so charge that passes between them may make the offsets too small.", "The joined cell has rearranged, moving an atom of O in BaTiO₃ by 2.7 Å, and another search could end elsewhere.", "Alone, the slab of BaTiO₃ has rearranged, moving an atom of O by 2.7 Å, much as in the joined cell. Its bare levels are that slab's, and the work is measured against it."]}, "run_times": ["structure search with the learned potential PET-MAD and D3 (154 atoms): 381 s on 16 vCPUs (AMD EPYC).", "r²SCAN+rVV10 potentials and edges of a bulk crystal in our DFT code, 2 runs (2 to 5 atoms): 4 to 8 s each on 16 vCPUs (AMD EPYC, Intel Xeon).", "HSE06 band edges of a bulk crystal in our DFT code, 2 runs (2 to 5 atoms): 6 to 8 s each on 16 vCPUs (AMD EPYC, Intel Xeon).", "r²SCAN+rVV10 relaxation of a slab in our DFT code, 3 runs (70 to 154 atoms): 54 to 312 s each on 16 vCPUs (AMD EPYC).", "r²SCAN+rVV10 single point of a slab in our DFT code, 3 runs (70 to 154 atoms): 46 to 380 s each on 16 vCPUs (AMD EPYC, Intel Xeon)."]}